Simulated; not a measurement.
{"series": "Clusters of 2 atoms on bare α-Al₂O₃(0001)", "what_changes": "the metal", "about": "These values are gathered from the members' own records, and the series may have further members that aren't given here. A pair of members is compared in the methods that have both. The methods disagree on it if two put it in opposite orders, each by more than any stated margin, and it's otherwise too close to tell if one is within that margin. Signs are counted likewise. A percentage is null where the mean size is within the margin. Agreement between methods doesn't show that they're right.", "quantities": [{"quantity": "heaped less flat, for the whole cluster (positive if flat is lower), in eV", "methods_and_checks": ["Slab DFT in our DFT code, on the lowest flat and heaped clusters that a search with learned potentials and DFT found. Each semilocal method relaxed those, and any hybrid's or VASP's values are single points. A positive binding is a gain. One that breaks or much stretches a bond of the slab counts as reacted, and is used only where no other was found, or where most clusters react. A cluster is heaped if an atom sits on top of others, or stands over 1.2 Å above one and clearly further from the slab, so an upright one counts. Any other is called flat, and can be tilted, puckered or even three-dimensional. Either may be a saddle. This method missed our own marks against measurements. In r²SCAN+rVV10, dimers' binding on metals had a median error of 47% (0.09 eV; always guessing the measured median gives 34%), too strong in 6 of 14, with the right sign in 10 of 11 changes over 0.1 eV. Lone atoms' binding, nearly all on metals, had a median error of 26% (0.53 eV; always guessing the measured median gives 15%), too strong in 21 of 26, with the right sign in 48 of 62 changes over 0.1 eV. Whether the flat cluster of six is the lower gave the observed wetting in 50 of 59 pairs, and wrongly said 'wets' in 9 and 'does not wet' in 0, while guessing that metals alone are wetted gets 50. No nitride, silica or passivated face was among these. The search can miss a form's lowest cluster, and the slab, its mesh or a sheet's cell can be too small. A search of twice the effort from another seed, on 25 random pairs whose surface mostly stays intact, ended over 0.1 eV lower for 8 of 129 structures and as much higher for 1 (by at most 1.2 eV, or 11% of that one's binding against free atoms). It found 6 forms that the first hadn't, and missed 3. With a denser mesh (and a metal one layer thicker) or a wider sheet, the binding per atom of 12 clusters of four against free atoms moved by at most 0.09 eV (2%). Heaped less flat moved by at most 0.11 eV (10% of its mean size), but for one case whose new search missed the lowest heap, by 2.0 eV."], "members": [{"member": "Ag", "note": "Its flat form's atoms differ in height by 1.2 Å, so that form isn't a level layer.", "r²SCAN+rVV10": 0.72, "PBEsol": 0.76, "rev-vdW-DF2": 0.59, "HSE06+D3(BJ)": 0.86}, {"member": "Al", "r²SCAN+rVV10": -0.19, "PBEsol": -0.14, "rev-vdW-DF2": -0.12, "HSE06+D3(BJ)": -0.22}, {"member": "Au", "note": "Its flat form's atoms differ in height by 1.1 Å, so that form isn't a level layer.", "r²SCAN+rVV10": 0.36, "PBEsol": 0.35, "rev-vdW-DF2": 0.26, "HSE06+D3(BJ)": 0.51}, {"member": "Ir", "note": "Its flat form's atoms differ in height by 1.3 Å, so that form isn't a level layer.", "r²SCAN+rVV10": 0.85, "PBEsol": 0.73, "rev-vdW-DF2": 0.66, "HSE06+D3(BJ)": 0.8}, {"member": "Nb", "note": "Its own record lists doubts.", "r²SCAN+rVV10": 0.69, "PBEsol": 0.48, "rev-vdW-DF2": 0.44, "HSE06+D3(BJ)": 0.6}, {"member": "Pt", "note": "Its flat form's atoms differ in height by 1.3 Å, so that form isn't a level layer. Its own record lists doubts.", "r²SCAN+rVV10": 0.73, "PBEsol": 0.73, "rev-vdW-DF2": 0.66, "HSE06+D3(BJ)": 0.7}, {"member": "Re", "note": "Its flat form's atoms differ in height by 1.4 Å, so that form isn't a level layer. Its own record lists doubts.", "r²SCAN+rVV10": 0.78, "PBEsol": 0.77, "rev-vdW-DF2": 0.74, "HSE06+D3(BJ)": 0.81}, {"member": "Sb", "note": "Its flat form's atoms differ in height by 1.1 Å, so that form isn't a level layer.", "r²SCAN+rVV10": 0.93, "PBEsol": 0.85, "rev-vdW-DF2": 0.84, "HSE06+D3(BJ)": 1.06}, {"member": "Ta", "r²SCAN+rVV10": 0.82, "PBEsol": 0.86, "rev-vdW-DF2": 0.77, "HSE06+D3(BJ)": 0.61}, {"member": "Ti", "r²SCAN+rVV10": 2.06, "PBEsol": 1.69, "HSE06+D3(BJ)": 2.07}, {"member": "W", "note": "Its own record lists doubts.", "r²SCAN+rVV10": 1.24, "PBEsol": 1.47, "rev-vdW-DF2": 1.27, "HSE06+D3(BJ)": 1.3}], "agreement": {"margin": 0.05, "all methods": {"on_each_member's_sign": {"agree": 11, "disagree": 0}, "on_each_pair's_order": {"agree": 41, "disagree": 7, "too_close_to_tell": 7}}, "PBEsol against r²SCAN+rVV10": {"on_each_member's_sign": {"agree": 11, "disagree": 0}, "on_each_pair's_order": {"agree": 44, "disagree": 0, "too_close_to_tell": 11}, "mean_difference": -0.04, "mean_absolute_difference_as_percent_of_the_mean_size": 12.4, "mean_absolute_difference_in_changes_between_members_as_percent_of_their_mean_size": 30.1}, "HSE06+D3(BJ) against r²SCAN+rVV10": {"on_each_member's_sign": {"agree": 11, "disagree": 0}, "on_each_pair's_order": {"agree": 43, "disagree": 3, "too_close_to_tell": 9}, "mean_difference": 0.01, "mean_absolute_difference_as_percent_of_the_mean_size": 9.9, "mean_absolute_difference_in_changes_between_members_as_percent_of_their_mean_size": 22.1}, "rev-vdW-DF2 against r²SCAN+rVV10": {"on_each_member's_sign": {"agree": 10, "disagree": 0}, "on_each_pair's_order": {"agree": 37, "disagree": 1, "too_close_to_tell": 7}, "mean_difference": -0.082, "mean_absolute_difference_as_percent_of_the_mean_size": 14.0, "mean_absolute_difference_in_changes_between_members_as_percent_of_their_mean_size": 28.0}}}, {"quantity": "binding per atom, against lone adatoms, in eV", "methods_and_checks": ["Slab DFT in our DFT code, on the lowest flat and heaped clusters that a search with learned potentials and DFT found. Each semilocal method relaxed those, and any hybrid's or VASP's values are single points. A positive binding is a gain. One that breaks or much stretches a bond of the slab counts as reacted, and is used only where no other was found, or where most clusters react. A cluster is heaped if an atom sits on top of others, or stands over 1.2 Å above one and clearly further from the slab, so an upright one counts. Any other is called flat, and can be tilted, puckered or even three-dimensional. Either may be a saddle. This method missed our own marks against measurements. In r²SCAN+rVV10, dimers' binding on metals had a median error of 47% (0.09 eV; always guessing the measured median gives 34%), too strong in 6 of 14, with the right sign in 10 of 11 changes over 0.1 eV. Lone atoms' binding, nearly all on metals, had a median error of 26% (0.53 eV; always guessing the measured median gives 15%), too strong in 21 of 26, with the right sign in 48 of 62 changes over 0.1 eV. Whether the flat cluster of six is the lower gave the observed wetting in 50 of 59 pairs, and wrongly said 'wets' in 9 and 'does not wet' in 0, while guessing that metals alone are wetted gets 50. No nitride, silica or passivated face was among these. The search can miss a form's lowest cluster, and the slab, its mesh or a sheet's cell can be too small. A search of twice the effort from another seed, on 25 random pairs whose surface mostly stays intact, ended over 0.1 eV lower for 8 of 129 structures and as much higher for 1 (by at most 1.2 eV, or 11% of that one's binding against free atoms). It found 6 forms that the first hadn't, and missed 3. With a denser mesh (and a metal one layer thicker) or a wider sheet, the binding per atom of 12 clusters of four against free atoms moved by at most 0.09 eV (2%). Heaped less flat moved by at most 0.11 eV (10% of its mean size), but for one case whose new search missed the lowest heap, by 2.0 eV."], "members": [{"member": "Ag", "note": "Its flat form's atoms differ in height by 1.2 Å, so that form isn't a level layer.", "r²SCAN+rVV10": 0.93, "PBEsol": 1.09, "rev-vdW-DF2": 0.97, "HSE06+D3(BJ)": 1.01}, {"member": "Al", "r²SCAN+rVV10": -0.12, "PBEsol": 0.06, "rev-vdW-DF2": -0.01, "HSE06+D3(BJ)": 0.08}, {"member": "Au", "note": "Its flat form's atoms differ in height by 1.1 Å, so that form isn't a level layer.", "r²SCAN+rVV10": 1.07, "PBEsol": 1.22, "rev-vdW-DF2": 1.05, "HSE06+D3(BJ)": 1.18}, {"member": "Bi", "note": "Its flat form's atoms differ in height by 1.0 Å, so that form isn't a level layer.", "r²SCAN+rVV10": 0.93, "PBEsol": 1.1, "rev-vdW-DF2": 0.98, "HSE06+D3(BJ)": 1.02}, {"member": "Cu", "note": "Its flat form's atoms differ in height by 1.4 Å, so that form isn't a level layer.", "r²SCAN+rVV10": 0.96, "PBEsol": 1.13, "rev-vdW-DF2": 1.05, "HSE06+D3(BJ)": 1.06}, {"member": "In", "r²SCAN+rVV10": 0.29, "PBEsol": 0.42, "rev-vdW-DF2": 0.35, "HSE06+D3(BJ)": 0.36}, {"member": "Ir", "note": "Its flat form's atoms differ in height by 1.3 Å, so that form isn't a level layer.", "r²SCAN+rVV10": 1.59, "PBEsol": 1.77, "rev-vdW-DF2": 1.63, "HSE06+D3(BJ)": 1.4}, {"member": "Mg", "r²SCAN+rVV10": -0.13, "PBEsol": -0.03, "rev-vdW-DF2": -0.08, "HSE06+D3(BJ)": -0.06}, {"member": "Mo", "note": "Its flat form's atoms differ in height by 1.4 Å, so that form isn't a level layer.", "r²SCAN+rVV10": 1.31, "PBEsol": 1.94, "rev-vdW-DF2": 1.84, "HSE06+D3(BJ)": 1.26}, {"member": "Nb", "note": "Its own record lists doubts.", "r²SCAN+rVV10": 0.72, "PBEsol": 0.99, "rev-vdW-DF2": 0.88, "HSE06+D3(BJ)": 0.67}, {"member": "Ni", "note": "Its flat form's atoms differ in height by 1.4 Å, so that form isn't a level layer. Its own record lists doubts.", "r²SCAN+rVV10": 0.67, "PBEsol": 1.05, "rev-vdW-DF2": 0.98, "HSE06+D3(BJ)": 0.55}, {"member": "Pd", "note": "Its flat form's atoms differ in height by 1.2 Å, so that form isn't a level layer. Its own record lists doubts.", "r²SCAN+rVV10": 0.35, "PBEsol": 0.43, "rev-vdW-DF2": 0.34, "HSE06+D3(BJ)": 0.19}, {"member": "Pt", "note": "Its flat form's atoms differ in height by 1.3 Å, so that form isn't a level layer. Its own record lists doubts.", "r²SCAN+rVV10": 0.99, "PBEsol": 1.01, "rev-vdW-DF2": 0.9, "HSE06+D3(BJ)": 0.75}, {"member": "Re", "note": "Its flat form's atoms differ in height by 1.4 Å, so that form isn't a level layer. Its own record lists doubts.", "r²SCAN+rVV10": 1.94, "PBEsol": 2.72, "rev-vdW-DF2": 2.52, "HSE06+D3(BJ)": 1.65}, {"member": "Rh", "note": "Its flat form's atoms differ in height by 1.3 Å, so that form isn't a level layer.", "r²SCAN+rVV10": 0.7, "PBEsol": 0.8, "rev-vdW-DF2": 0.7, "HSE06+D3(BJ)": 0.55}, {"member": "Ru", "note": "Its flat form's atoms differ in height by 1.5 Å, so that form isn't a level layer.", "r²SCAN+rVV10": 1.2, "PBEsol": 1.64, "rev-vdW-DF2": 1.48, "HSE06+D3(BJ)": 0.95}, {"member": "Sb", "note": "Its flat form's atoms differ in height by 1.1 Å, so that form isn't a level layer.", "r²SCAN+rVV10": 1.02, "PBEsol": 1.18, "rev-vdW-DF2": 1.06, "HSE06+D3(BJ)": 1.07}, {"member": "Sn", "note": "Its own record lists doubts.", "r²SCAN+rVV10": 0.55, "PBEsol": 0.55, "rev-vdW-DF2": 0.48, "HSE06+D3(BJ)": 0.56}, {"member": "Ta", "r²SCAN+rVV10": 0.9, "PBEsol": 1.11, "rev-vdW-DF2": 0.99, "HSE06+D3(BJ)": 0.86}, {"member": "Ti", "r²SCAN+rVV10": 0.34, "PBEsol": 0.65, "rev-vdW-DF2": 0.47, "HSE06+D3(BJ)": 0.24}, {"member": "W", "note": "Its own record lists doubts.", "r²SCAN+rVV10": 1.46, "PBEsol": 1.85, "rev-vdW-DF2": 1.73, "HSE06+D3(BJ)": 1.45}, {"member": "Zn", "note": "Its own record lists doubts.", "r²SCAN+rVV10": 0.27, "PBEsol": 0.22, "rev-vdW-DF2": 0.04, "HSE06+D3(BJ)": 0.21}], "agreement": {"margin": 0.04, "all methods": {"on_each_member's_sign": {"agree": 19, "disagree": 1, "too_close_to_tell": 2}, "on_each_pair's_order": {"agree": 191, "disagree": 16, "too_close_to_tell": 24}}, "PBEsol against r²SCAN+rVV10": {"on_each_member's_sign": {"agree": 20, "disagree": 1, "too_close_to_tell": 1}, "on_each_pair's_order": {"agree": 205, "disagree": 8, "too_close_to_tell": 18}, "mean_difference": 0.225, "mean_absolute_difference_as_percent_of_the_mean_size": 27.4, "mean_absolute_difference_in_changes_between_members_as_percent_of_their_mean_size": 35.2}, "rev-vdW-DF2 against r²SCAN+rVV10": {"on_each_member's_sign": {"agree": 20, "disagree": 0, "too_close_to_tell": 2}, "on_each_pair's_order": {"agree": 202, "disagree": 8, "too_close_to_tell": 21}, "mean_difference": 0.11, "mean_absolute_difference_as_percent_of_the_mean_size": 17.6, "mean_absolute_difference_in_changes_between_members_as_percent_of_their_mean_size": 33.7}, "HSE06+D3(BJ) against r²SCAN+rVV10": {"on_each_member's_sign": {"agree": 21, "disagree": 1}, "on_each_pair's_order": {"agree": 203, "disagree": 11, "too_close_to_tell": 17}, "mean_difference": -0.0423, "mean_absolute_difference_as_percent_of_the_mean_size": 13.5, "mean_absolute_difference_in_changes_between_members_as_percent_of_their_mean_size": 25.8}}}, {"quantity": "energy per atom over the bulk metal, in eV", "methods_and_checks": ["Slab DFT in our DFT code, on the lowest flat and heaped clusters that a search with learned potentials and DFT found. Each semilocal method relaxed those, and any hybrid's or VASP's values are single points. A positive binding is a gain. One that breaks or much stretches a bond of the slab counts as reacted, and is used only where no other was found, or where most clusters react. A cluster is heaped if an atom sits on top of others, or stands over 1.2 Å above one and clearly further from the slab, so an upright one counts. Any other is called flat, and can be tilted, puckered or even three-dimensional. Either may be a saddle. This method missed our own marks against measurements. In r²SCAN+rVV10, dimers' binding on metals had a median error of 47% (0.09 eV; always guessing the measured median gives 34%), too strong in 6 of 14, with the right sign in 10 of 11 changes over 0.1 eV. Lone atoms' binding, nearly all on metals, had a median error of 26% (0.53 eV; always guessing the measured median gives 15%), too strong in 21 of 26, with the right sign in 48 of 62 changes over 0.1 eV. Whether the flat cluster of six is the lower gave the observed wetting in 50 of 59 pairs, and wrongly said 'wets' in 9 and 'does not wet' in 0, while guessing that metals alone are wetted gets 50. No nitride, silica or passivated face was among these. The search can miss a form's lowest cluster, and the slab, its mesh or a sheet's cell can be too small. A search of twice the effort from another seed, on 25 random pairs whose surface mostly stays intact, ended over 0.1 eV lower for 8 of 129 structures and as much higher for 1 (by at most 1.2 eV, or 11% of that one's binding against free atoms). It found 6 forms that the first hadn't, and missed 3. With a denser mesh (and a metal one layer thicker) or a wider sheet, the binding per atom of 12 clusters of four against free atoms moved by at most 0.09 eV (2%). Heaped less flat moved by at most 0.11 eV (10% of its mean size), but for one case whose new search missed the lowest heap, by 2.0 eV."], "members": [{"member": "Ag", "note": "Its flat form's atoms differ in height by 1.2 Å, so that form isn't a level layer.", "r²SCAN+rVV10": 1.35, "PBEsol": 1.33, "rev-vdW-DF2": 1.14}, {"member": "Al", "r²SCAN+rVV10": 0.97, "PBEsol": 1.01, "rev-vdW-DF2": 0.73}, {"member": "Au", "note": "Its flat form's atoms differ in height by 1.1 Å, so that form isn't a level layer.", "r²SCAN+rVV10": 1.52, "PBEsol": 1.5, "rev-vdW-DF2": 1.3}, {"member": "Cu", "note": "Its flat form's atoms differ in height by 1.4 Å, so that form isn't a level layer.", "r²SCAN+rVV10": 1.77, "PBEsol": 1.75, "rev-vdW-DF2": 1.48}, {"member": "Ir", "note": "Its flat form's atoms differ in height by 1.3 Å, so that form isn't a level layer.", "r²SCAN+rVV10": 3.79, "PBEsol": 4.09, "rev-vdW-DF2": 3.73}, {"member": "Mg", "r²SCAN+rVV10": 0.25, "PBEsol": 0.46, "rev-vdW-DF2": 0.21}, {"member": "Mo", "note": "Its flat form's atoms differ in height by 1.4 Å, so that form isn't a level layer.", "r²SCAN+rVV10": 3.4, "PBEsol": 3.59, "rev-vdW-DF2": 3.34}, {"member": "Nb", "note": "Its own record lists doubts.", "r²SCAN+rVV10": 2.86, "PBEsol": 3.21, "rev-vdW-DF2": 3.02}, {"member": "Ni", "note": "Its flat form's atoms differ in height by 1.4 Å, so that form isn't a level layer. Its own record lists doubts.", "r²SCAN+rVV10": 2.14, "PBEsol": 2.43, "rev-vdW-DF2": 2.12}, {"member": "Pd", "note": "Its flat form's atoms differ in height by 1.2 Å, so that form isn't a level layer. Its own record lists doubts.", "r²SCAN+rVV10": 2.25, "PBEsol": 2.32, "rev-vdW-DF2": 2.07}, {"member": "Pt", "note": "Its flat form's atoms differ in height by 1.3 Å, so that form isn't a level layer. Its own record lists doubts.", "r²SCAN+rVV10": 2.68, "PBEsol": 2.87, "rev-vdW-DF2": 2.57}, {"member": "Re", "note": "Its flat form's atoms differ in height by 1.4 Å, so that form isn't a level layer. Its own record lists doubts.", "r²SCAN+rVV10": 4.33, "PBEsol": 4.59, "rev-vdW-DF2": 4.25}, {"member": "Rh", "note": "Its flat form's atoms differ in height by 1.3 Å, so that form isn't a level layer.", "r²SCAN+rVV10": 2.98, "PBEsol": 3.4, "rev-vdW-DF2": 3.11}, {"member": "Ru", "note": "Its flat form's atoms differ in height by 1.5 Å, so that form isn't a level layer.", "r²SCAN+rVV10": 3.63, "PBEsol": 3.93, "rev-vdW-DF2": 3.64}, {"member": "Ta", "r²SCAN+rVV10": 3.61, "PBEsol": 3.76, "rev-vdW-DF2": 3.52}, {"member": "Ti", "r²SCAN+rVV10": 1.16, "PBEsol": 1.55, "rev-vdW-DF2": 1.43}, {"member": "W", "note": "Its own record lists doubts.", "r²SCAN+rVV10": 4.65, "PBEsol": 4.75, "rev-vdW-DF2": 4.48}, {"member": "Zn", "note": "Its own record lists doubts.", "r²SCAN+rVV10": 1.04, "PBEsol": 1.07, "rev-vdW-DF2": 0.75}], "agreement": {"margin": 0.04, "all methods": {"on_each_member's_sign": {"agree": 18, "disagree": 0}, "on_each_pair's_order": {"agree": 148, "disagree": 3, "too_close_to_tell": 2}}, "PBEsol against r²SCAN+rVV10": {"on_each_member's_sign": {"agree": 18, "disagree": 0}, "on_each_pair's_order": {"agree": 149, "disagree": 3, "too_close_to_tell": 1}, "mean_difference": 0.179, "mean_absolute_difference_as_percent_of_the_mean_size": 7.5, "mean_absolute_difference_in_changes_between_members_as_percent_of_their_mean_size": 11.4}, "rev-vdW-DF2 against r²SCAN+rVV10": {"on_each_member's_sign": {"agree": 18, "disagree": 0}, "on_each_pair's_order": {"agree": 148, "disagree": 3, "too_close_to_tell": 2}, "mean_difference": -0.0828, "mean_absolute_difference_as_percent_of_the_mean_size": 5.9, "mean_absolute_difference_in_changes_between_members_as_percent_of_their_mean_size": 11.7}}}]}